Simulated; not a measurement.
{"material": "Fddd Sc₂S₃(001) on P-3m1 Ge₂Sb₂Te₅(0001)", "family": "junctions of semiconductors and insulators", "design": {"substrate": "Ge2Sb2Te5", "film": "Sc2S3", "fit": 1}, "method": "One abrupt interface between two stoichiometric slabs in vacuum, at 0 K, with the film strained to the substrate. Indices are on the axes of each space group's standard setting. Each crystal was relaxed beforehand in r²SCAN+rVV10 in VASP. The learned potential PET-MAD ranked its faces and endings, and with D3 chose the arrangement, and but for magnetic metals and some other magnets set the film's thinning and inner displacements and each slab's far face, which DFT holds as they are. r²SCAN+rVV10 in our DFT code (PAW, 480 eV, dipole correction) relaxed up to 6 Å on each side of the interface, and the same atoms of each slab alone, for up to three pairs of endings. The values are those of the pair with the highest work of separation less the cost of its two cuts, which is the potential's less what the bare slabs gain in DFT. Band edges are those of the unstrained bulk crystals in HSE06, plus any spin–orbit shift from r²SCAN in VASP, lined up by the atoms' potentials in each slab's middle, and followed to the interface along any field there.", "check_against_measurements": {"summary": "The valence offsets were compared with published measurements on 103 pairs, whatever face was measured, and the conduction offsets on 40, many of them derived from measured gaps. They were 0.91 and 0.93 eV off (root mean square). Half of the valence offsets were within 0.38 eV, but 19 missed by over 1 eV, and the worst by 3.9 eV. Sorted afterwards, those with a face that is said to be made neutral by a partly filled plane, or with a warning of a field, did no better than predicting no change, and those with a gap of over 6 eV were about 1.2 eV off. The work and the dipole are unchecked. About a fifth of the library was added after this comparison: most of its magnets, ordered alloys and semimetals, every crystal of over 24 atoms, and those with Pr, Nd or a noble gas.", "properties": {"valence offset": {"bar": "missed, with a mean error in a change of 0.92 eV, against a bar of 0.35 and 1.76 for predicting no change", "least_change_taken_as_resolved": "0.95 eV"}, "conduction offset": {"bar": "missed, with a mean error in a change of 0.70 eV, against a bar of 0.35 and 1.42 for predicting no change", "least_change_taken_as_resolved": "0.95 eV"}}}, "known_limit": "Our DFT code often warns that a k-mesh, which is shifted off Γ, lacks the crystal's symmetry. For 107 bulk crystals with that warning, the HSE06 gaps were within 0.1 eV of VASP's. Its effect on the slabs is untested.", "warnings": ["Spin–orbit coupling may close or invert Ge₂Sb₂Te₅'s gap, which these edges don't allow for, so they may be out by a few tenths of an eV.", "Ge₂Sb₂Te₅ is a small ordered cell, which stands for a crystal whose mixed atoms are usually disordered. Its gap and band edges may differ from a random one's by a few tenths of an eV.", "Nothing tests how far the two crystals would react in time, or whether this interface could be grown. Other faces, endings or oxygen contents can give very different values."], "substrate": {"formula": "Ge2Sb2Te5", "space_group": "P-3m1", "lattice_lengths_A": [4.243, 4.243, 17.33], "face": "(0001)", "cells_in_the_ending": 1, "outer_planes_before_relaxing": "Te, Sb at 1.7 Å", "on_the_relaxed_bare_face": "each element's outermost atom lies at a depth of 0.0 Å for Te, 1.7 Å for Sb and 5.4 Å for Ge", "hse06_gap_eV": 0.33, "r2scan_rvv10_gap_without_spin_orbit_coupling_eV": 0.37, "spin_orbit_coupling_included": true, "bare_ionisation_energy_eV": 4.66, "bare_electron_affinity_eV": 4.33}, "film": {"formula": "Sc2S3", "space_group": "Fddd", "lattice_lengths_A": [7.385, 10.382, 22.053], "face": "(001)", "cells_in_the_ending": 1, "outer_planes_before_relaxing": "ScS₂, Sc₂S₂ at 1.8 Å", "on_the_relaxed_bare_face": "each element's outermost atom lies at a depth of 0.0 Å for S and 0.2 Å for Sc", "note": "The lattice lengths are the unstrained crystal's, and the bare levels the strained film's.", "hse06_gap_eV": 1.93, "r2scan_rvv10_gap_without_spin_orbit_coupling_eV": 1.31, "spin_orbit_coupling_included": false, "bare_ionisation_energy_eV": 5.9, "bare_electron_affinity_eV": 3.97}, "fit": "3 cells of Sc₂S₃(001) on 7 of Ge₂Sb₂Te₅(0001), with [100] along [1-100], in 109.2 Å² and 246 atoms; the film is strained by −0.5% and −4.6% in the plane and +1.1% along its normal", "values": {"valence_offset_eV": -0.9, "conduction_offset_eV": 0.7, "work_of_separation_J_per_m2": 0.39, "shortest_distance_across_A": 3.21, "interface_dipole_eV": 0.35, "alignment": "straddling (type I), with the lower conduction edge in Ge₂Sb₂Te₅ and the higher valence edge in Ge₂Sb₂Te₅"}, "standard_errors": {}, "definitions": {"valence_offset_eV": "The film's valence edge less the substrate's.", "conduction_offset_eV": "The film's conduction edge less the substrate's.", "work_of_separation_J_per_m2": "The energy to part the interface into two relaxed slabs, with the film still strained.", "shortest_distance_across_A": "The shortest distance between an atom of the substrate and one of the film.", "interface_dipole_eV": "How far joining raises the film's levels against the substrate's, from where a common vacuum level puts them."}, "search": ["the learned potential PET-MAD, with D3's dispersion, relaxed 32 placings, and has a work of separation of 0.44 J/m² for this one", "Ge₂Sb₂Te₅ ends, before relaxing and in one cell of its face, in Te, Sb at 1.7 Å", "Sc₂S₃ ends, before relaxing and in one cell of its face, in ScS₂, Sc₂S₂ at 1.8 Å"], "other_endings": [], "bonding": "shortest distance across 3.21 Å (Sc–Te, the film's atom first); contacts within 1.17 times their covalent radii and 0.7 Å of both atoms' shortest: Sc–Te 4.6 per nm² at 3.21–3.50 Å", "structure": {"cell_A": [[0.0, 7.35, 0.0], [-14.851, -3.675, 0.0], [0.0, 0.0, 69.12]], "symbols": "Te Sb Te Ge Te Ge Te Sb Te Te Sb Te Ge Te Ge Te Sb Te Te Sb Te Ge Te Ge Te Sb Te Te Sb Te Ge Te Ge Te Sb Te Te Sb Te Ge Te Ge Te Sb Te Te Sb Te Ge Te Ge Te Sb Te Te Sb Te Ge Te Ge Te Sb Te Te Sb Te Ge Te Ge Te Sb Te Te Sb Te Ge Te Ge Te Sb Te Te Sb Te Ge Te Ge Te Sb Te Te Sb Te Ge Te Ge Te Sb Te Te Sb Te Ge Te Ge Te Sb Te Te Sb Te Ge Te Ge Te Sb Te Te Sb Te Ge Te Ge Te Sb Te Sc S S Sc S S Sc S S Sc Sc S S Sc S S Sc S S Sc Sc S S Sc S S Sc S S Sc Sc S S Sc S S Sc S S Sc Sc S S Sc S S Sc S S Sc Sc S S Sc S S Sc S S Sc Sc S S Sc S S Sc S S Sc Sc S S Sc S S Sc S S Sc Sc S S Sc S S Sc S S Sc Sc S S Sc S S Sc S S Sc Sc S S Sc S S Sc S S Sc Sc S S Sc S S Sc S S Sc", "substrate_atoms": 126, "positions_from_the_learned_potential_A": [[-10.6, 1.23, 7.28], [-12.72, 0.0, 8.99], [-12.73, 2.45, 11.0], [-10.61, 1.22, 12.66], [-12.73, -0.0, 14.38], [-12.73, 2.45, 16.1], [-10.61, 1.22, 17.76], [-12.73, -0.0, 19.79], [-12.73, 2.45, 21.49], [-10.61, 1.22, 24.6], [-12.73, -0.0, 26.3], [-12.73, 2.45, 28.33], [-10.61, 1.22, 29.99], [-12.73, -0.0, 31.71], [-12.73, 2.45, 33.43], [-10.62, 1.23, 35.07], [-12.74, -0.02, 37.08], [-12.66, 2.51, 38.89], [-6.36, 1.23, 7.28], [-8.48, 0.0, 8.99], [-8.48, 2.45, 11.0], [-6.36, 1.22, 12.66], [-8.49, -0.0, 14.38], [-8.49, 2.45, 16.1], [-6.36, 1.22, 17.76], [-8.49, -0.0, 19.79], [-8.49, 2.45, 21.49], [-6.36, 1.22, 24.6], [-8.49, -0.0, 26.3], [-8.49, 2.45, 28.33], [-6.36, 1.22, 29.99], [-8.49, -0.0, 31.71], [-8.49, 2.45, 33.43], [-6.39, 1.22, 35.19], [-8.45, 0.03, 37.14], [-8.33, 2.43, 38.85], [-8.48, 4.9, 7.28], [-10.6, 3.68, 8.99], [-10.61, -1.22, 11.0], [-8.49, 4.9, 12.66], [-10.61, 3.67, 14.38], [-10.61, -1.22, 16.1], [-8.49, 4.9, 17.76], [-10.61, 3.67, 19.79], [-10.61, -1.22, 21.49], [-8.49, 4.9, 24.6], [-10.61, 3.67, 26.3], [-10.61, -1.22, 28.33], [-8.49, 4.9, 29.99], [-10.61, 3.67, 31.71], [-10.61, -1.22, 33.43], [-8.47, 4.9, 35.08], [-10.65, 3.7, 37.14], [-10.78, -1.24, 38.84], [-2.12, 1.23, 7.28], [-4.24, 0.0, 8.99], [-4.24, 2.45, 11.0], [-2.12, 1.22, 12.66], [-4.24, -0.0, 14.38], [-4.24, 2.45, 16.1], [-2.12, 1.22, 17.76], [-4.24, -0.0, 19.79], [-4.24, 2.45, 21.49], [-2.12, 1.22, 24.6], [-4.24, -0.0, 26.3], [-4.24, 2.45, 28.33], [-2.12, 1.22, 29.99], [-4.24, -0.0, 31.71], [-4.24, 2.45, 33.43], [-2.13, 1.19, 35.13], [-4.26, 0.01, 37.16], [-4.18, 2.47, 38.73], [-4.24, 4.9, 7.28], [-6.36, 3.68, 8.99], [-6.36, -1.22, 11.0], [-4.24, 4.9, 12.66], [-6.36, 3.67, 14.38], [-6.36, -1.22, 16.1], [-4.24, 4.9, 17.76], [-6.36, 3.67, 19.79], [-6.36, -1.22, 21.49], [-4.24, 4.9, 24.6], [-6.36, 3.67, 26.3], [-6.36, -1.22, 28.33], [-4.24, 4.9, 29.99], [-6.36, 3.67, 31.71], [-6.36, -1.22, 33.43], [-4.24, 4.92, 35.03], [-6.36, 3.66, 37.09], [-6.45, -1.17, 38.89], [-12.73, -2.45, 7.28], [-14.85, -3.67, 8.99], [-14.85, -1.22, 11.0], [-12.73, -2.45, 12.66], [0.0, 0.0, 14.38], [0.0, 2.45, 16.1], [-12.73, -2.45, 17.76], [0.0, 0.0, 19.79], [0.0, 2.45, 21.49], [-12.73, -2.45, 24.6], [0.0, 0.0, 26.3], [0.0, 2.45, 28.33], [-12.73, -2.45, 29.99], [0.0, 0.0, 31.71], [0.0, 2.45, 33.43], [-12.71, -2.45, 35.19], [-14.84, -3.66, 37.16], [-0.07, 2.46, 38.73], [-14.85, 1.23, 7.28], [-2.12, 3.68, 8.99], [-2.12, 6.13, 11.0], [0.0, 4.9, 12.66], [-2.12, 3.67, 14.38], [-2.12, 6.12, 16.1], [0.0, 4.9, 17.76], [-2.12, 3.67, 19.79], [-2.12, 6.12, 21.49], [0.0, 4.9, 24.6], [-2.12, 3.67, 26.3], [-2.12, 6.12, 28.33], [0.0, 4.9, 29.99], [-2.12, 3.67, 31.71], [-2.12, 6.12, 33.43], [-0.01, 4.91, 35.02], [-2.13, 3.69, 37.0], [-2.13, 6.09, 38.86], [-9.57, 2.56, 61.59], [-11.98, 2.57, 61.84], [-7.17, 2.54, 61.84], [-12.05, 0.72, 60.07], [-9.57, 0.74, 59.94], [-9.58, 4.37, 59.94], [-12.05, -2.96, 60.04], [-7.07, 2.6, 58.19], [-12.08, 2.51, 58.19], [-9.57, 2.55, 58.05], [-12.05, 0.72, 56.32], [-9.61, 4.34, 56.24], [-9.54, 0.77, 56.24], [-9.57, -1.12, 54.48], [-12.05, 2.48, 54.43], [-7.1, 2.62, 54.43], [-9.57, 2.55, 54.38], [-9.54, 0.66, 52.62], [-9.61, 4.44, 52.62], [-12.05, 0.72, 52.54], [-9.57, -1.12, 50.74], [-7.13, 2.6, 50.66], [-12.01, 2.5, 50.66], [-7.1, 0.71, 48.9], [-9.57, 4.46, 48.85], [-9.57, 0.64, 48.85], [-7.1, 4.39, 48.81], [-12.01, 2.6, 47.05], [-7.13, 2.5, 47.05], [-9.57, -1.12, 46.96], [-7.1, 0.72, 45.2], [-9.61, 0.66, 45.12], [-9.54, 4.41, 45.12], [-9.58, 2.53, 43.29], [-7.11, 2.48, 43.28], [-12.04, 2.61, 43.3], [-9.57, -1.15, 43.26], [-9.57, 4.34, 41.52], [-9.58, 0.69, 41.52], [-12.04, 4.37, 41.54], [-14.52, -1.12, 61.59], [-2.08, 2.57, 61.84], [-12.12, -1.13, 61.84], [-2.15, 0.72, 60.07], [-14.52, -2.93, 59.94], [-14.53, 0.69, 59.94], [-2.15, 4.39, 60.04], [-12.02, -1.08, 58.19], [-2.18, 2.51, 58.19], [-14.52, -1.12, 58.05], [-2.15, 0.72, 56.32], [-14.56, 0.66, 56.24], [-14.49, -2.91, 56.24], [-14.52, 2.55, 54.48], [-2.15, 2.48, 54.43], [-12.05, -1.05, 54.43], [-14.52, -1.12, 54.38], [-14.49, -3.01, 52.62], [-14.56, 0.77, 52.62], [-2.15, 0.72, 52.54], [-14.52, 2.55, 50.74], [-12.08, -1.07, 50.66], [-2.11, 2.5, 50.66], [-12.05, -2.96, 48.9], [-14.52, 0.79, 48.85], [-14.52, -3.03, 48.85], [-12.05, 0.71, 48.81], [-2.11, 2.6, 47.05], [-12.08, -1.17, 47.05], [-14.52, 2.55, 46.96], [-12.04, -2.96, 45.2], [-14.55, -2.99, 45.12], [-14.48, 0.75, 45.12], [-14.52, -1.11, 43.27], [-12.05, -1.19, 43.28], [-2.14, 2.64, 43.29], [-14.52, 2.56, 43.27], [-14.54, 0.73, 41.51], [-14.51, -2.95, 41.53], [-2.15, 4.48, 41.61], [-4.62, -1.12, 61.59], [-7.03, -1.11, 61.84], [-2.22, 6.21, 61.84], [-7.1, 4.39, 60.07], [-4.62, 4.42, 59.94], [-4.63, 0.69, 59.94], [-7.1, 0.72, 60.04], [-2.12, 6.27, 58.19], [-7.13, -1.17, 58.19], [-4.62, -1.12, 58.05], [-7.1, 4.39, 56.32], [-4.66, 0.66, 56.24], [-4.59, 4.44, 56.24], [-4.62, 2.55, 54.48], [-7.1, -1.19, 54.43], [-2.15, 6.3, 54.43], [-4.62, -1.12, 54.38], [-4.59, 4.34, 52.62], [-4.66, 0.77, 52.62], [-7.1, 4.39, 52.54], [-4.62, 2.55, 50.74], [-2.18, 6.28, 50.66], [-7.06, -1.18, 50.66], [-2.15, 4.39, 48.9], [-4.62, 0.79, 48.85], [-4.62, 4.32, 48.85], [-2.15, 0.71, 48.81], [-7.06, -1.07, 47.05], [-2.18, 6.17, 47.05], [-4.62, 2.55, 46.96], [-2.15, 4.39, 45.21], [-4.66, 4.35, 45.12], [-4.59, 0.76, 45.11], [-4.63, -1.11, 43.31], [-2.16, 6.21, 43.35], [-7.09, -1.07, 43.3], [-4.63, 2.56, 43.24], [-4.64, 0.7, 41.53], [-4.6, 4.43, 41.51], [-7.11, 0.69, 41.55]], "relaxed_positions_A": [[-10.6, 1.23, 7.28], [-12.72, 0.0, 8.99], [-12.73, 2.45, 11.0], [-10.61, 1.22, 12.66], [-12.73, 0.0, 14.38], [-12.73, 2.45, 16.1], [-10.61, 1.22, 17.76], [-12.73, 0.0, 19.79], [-12.73, 2.45, 21.49], [-10.61, 1.22, 24.6], [-12.73, 0.0, 26.3], [-12.73, 2.45, 28.33], [-10.61, 1.22, 29.99], [-12.73, 0.0, 31.71], [-12.73, 2.45, 33.43], [-10.62, 1.24, 35.08], [-12.73, -0.02, 37.07], [-12.67, 2.51, 38.89], [-6.36, 1.23, 7.28], [-8.48, 0.0, 8.99], [-8.48, 2.45, 11.0], [-6.36, 1.22, 12.66], [-8.49, 0.0, 14.38], [-8.49, 2.45, 16.1], [-6.36, 1.22, 17.76], [-8.49, 0.0, 19.79], [-8.49, 2.45, 21.49], [-6.36, 1.22, 24.6], [-8.49, 0.0, 26.3], [-8.49, 2.45, 28.33], [-6.36, 1.22, 29.99], [-8.49, 0.0, 31.71], [-8.49, 2.45, 33.43], [-6.38, 1.23, 35.16], [-8.44, 0.05, 37.15], [-8.35, 2.45, 38.85], [-8.48, 4.9, 7.28], [-10.6, 3.68, 8.99], [-10.61, -1.22, 11.0], [-8.49, 4.9, 12.66], [-10.61, 3.67, 14.38], [-10.61, -1.22, 16.1], [-8.49, 4.9, 17.76], [-10.61, 3.67, 19.79], [-10.61, -1.22, 21.49], [-8.49, 4.9, 24.6], [-10.61, 3.67, 26.3], [-10.61, -1.22, 28.33], [-8.49, 4.9, 29.99], [-10.61, 3.67, 31.71], [-10.61, -1.22, 33.43], [-8.48, 4.91, 35.08], [-10.66, 3.72, 37.15], [-10.75, -1.22, 38.85], [-2.12, 1.23, 7.28], [-4.24, 0.0, 8.99], [-4.24, 2.45, 11.0], [-2.12, 1.22, 12.66], [-4.24, 0.0, 14.38], [-4.24, 2.45, 16.1], [-2.12, 1.22, 17.76], [-4.24, 0.0, 19.79], [-4.24, 2.45, 21.49], [-2.12, 1.22, 24.6], [-4.24, 0.0, 26.3], [-4.24, 2.45, 28.33], [-2.12, 1.22, 29.99], [-4.24, 0.0, 31.71], [-4.24, 2.45, 33.43], [-2.13, 1.21, 35.12], [-4.26, 0.02, 37.18], [-4.18, 2.48, 38.74], [-4.24, 4.9, 7.28], [-6.36, 3.68, 8.99], [-6.36, -1.22, 11.0], [-4.24, 4.9, 12.66], [-6.36, 3.67, 14.38], [-6.36, -1.22, 16.1], [-4.24, 4.9, 17.76], [-6.36, 3.67, 19.79], [-6.36, -1.22, 21.49], [-4.24, 4.9, 24.6], [-6.36, 3.67, 26.3], [-6.36, -1.22, 28.33], [-4.24, 4.9, 29.99], [-6.36, 3.67, 31.71], [-6.36, -1.22, 33.43], [-4.25, 4.91, 35.02], [-6.37, 3.66, 37.08], [-6.43, -1.17, 38.89], [-12.73, -2.45, 7.28], [-14.85, -3.67, 8.99], [-14.85, -1.22, 11.0], [-12.73, -2.45, 12.66], [0.0, 0.0, 14.38], [0.0, 2.45, 16.1], [-12.73, -2.45, 17.76], [0.0, 0.0, 19.79], [0.0, 2.45, 21.49], [-12.73, -2.45, 24.6], [0.0, 0.0, 26.3], [0.0, 2.45, 28.33], [-12.73, -2.45, 29.99], [0.0, 0.0, 31.71], [0.0, 2.45, 33.43], [-12.72, -2.45, 35.17], [-14.83, -3.65, 37.18], [-0.06, 2.48, 38.74], [-14.85, 1.23, 7.28], [-2.12, 3.68, 8.99], [-2.12, 6.13, 11.0], [0.0, 4.9, 12.66], [-2.12, 3.67, 14.38], [-2.12, 6.12, 16.1], [0.0, 4.9, 17.76], [-2.12, 3.67, 19.79], [-2.12, 6.12, 21.49], [0.0, 4.9, 24.6], [-2.12, 3.67, 26.3], [-2.12, 6.12, 28.33], [0.0, 4.9, 29.99], [-2.12, 3.67, 31.71], [-2.12, 6.12, 33.43], [0.0, 4.91, 35.02], [-2.12, 3.69, 37.01], [-2.13, 6.11, 38.87], [-9.57, 2.56, 61.62], [-11.98, 2.57, 61.87], [-7.17, 2.54, 61.87], [-12.05, 0.72, 60.1], [-9.57, 0.74, 59.97], [-9.58, 4.37, 59.97], [-12.05, -2.96, 60.07], [-7.07, 2.6, 58.22], [-12.08, 2.51, 58.22], [-9.57, 2.55, 58.08], [-12.05, 0.72, 56.35], [-9.61, 4.34, 56.27], [-9.54, 0.77, 56.27], [-9.57, -1.12, 54.51], [-12.05, 2.48, 54.46], [-7.1, 2.62, 54.46], [-9.57, 2.55, 54.41], [-9.54, 0.66, 52.65], [-9.61, 4.45, 52.65], [-12.05, 0.72, 52.57], [-9.57, -1.12, 50.77], [-7.13, 2.61, 50.69], [-12.01, 2.5, 50.69], [-7.1, 0.72, 48.93], [-9.57, 4.46, 48.88], [-9.57, 0.65, 48.88], [-7.1, 4.39, 48.84], [-12.01, 2.6, 47.08], [-7.13, 2.5, 47.08], [-9.57, -1.12, 46.99], [-7.1, 0.72, 45.24], [-9.61, 0.65, 45.13], [-9.54, 4.42, 45.14], [-9.58, 2.53, 43.32], [-7.11, 2.48, 43.31], [-12.04, 2.6, 43.32], [-9.57, -1.15, 43.27], [-9.57, 4.33, 41.53], [-9.57, 0.69, 41.53], [-12.04, 4.36, 41.58], [-14.52, -1.12, 61.62], [-2.08, 2.57, 61.87], [-12.12, -1.13, 61.87], [-2.15, 0.72, 60.1], [-14.52, -2.93, 59.97], [-14.53, 0.69, 59.97], [-2.15, 4.39, 60.07], [-12.02, -1.08, 58.22], [-2.18, 2.51, 58.22], [-14.52, -1.12, 58.08], [-2.15, 0.72, 56.35], [-14.56, 0.66, 56.27], [-14.49, -2.91, 56.27], [-14.52, 2.55, 54.51], [-2.15, 2.48, 54.46], [-12.05, -1.05, 54.46], [-14.52, -1.12, 54.41], [-14.49, -3.01, 52.65], [-14.56, 0.77, 52.65], [-2.15, 0.72, 52.57], [-14.52, 2.56, 50.77], [-12.08, -1.07, 50.69], [-2.11, 2.5, 50.69], [-12.05, -2.96, 48.93], [-14.52, 0.79, 48.88], [-14.52, -3.03, 48.88], [-12.05, 0.72, 48.84], [-2.11, 2.6, 47.08], [-12.08, -1.17, 47.08], [-14.52, 2.55, 46.99], [-12.05, -2.96, 45.24], [-14.55, -2.99, 45.13], [-14.49, 0.76, 45.13], [-14.52, -1.11, 43.29], [-12.05, -1.19, 43.3], [-2.14, 2.64, 43.3], [-14.52, 2.57, 43.29], [-14.55, 0.73, 41.51], [-14.5, -2.94, 41.53], [-2.15, 4.48, 41.63], [-4.62, -1.12, 61.62], [-7.03, -1.11, 61.87], [-2.22, 6.22, 61.87], [-7.1, 4.39, 60.1], [-4.62, 4.42, 59.97], [-4.63, 0.69, 59.97], [-7.1, 0.72, 60.07], [-2.12, 6.27, 58.22], [-7.13, -1.16, 58.22], [-4.62, -1.12, 58.08], [-7.1, 4.39, 56.35], [-4.66, 0.66, 56.27], [-4.59, 4.44, 56.27], [-4.62, 2.55, 54.51], [-7.1, -1.19, 54.46], [-2.15, 6.3, 54.46], [-4.62, -1.12, 54.41], [-4.59, 4.34, 52.65], [-4.66, 0.77, 52.65], [-7.1, 4.39, 52.57], [-4.62, 2.56, 50.77], [-2.18, 6.28, 50.69], [-7.06, -1.18, 50.69], [-2.15, 4.39, 48.93], [-4.62, 0.79, 48.88], [-4.62, 4.32, 48.88], [-2.15, 0.72, 48.84], [-7.06, -1.07, 47.08], [-2.18, 6.18, 47.08], [-4.62, 2.55, 46.99], [-2.15, 4.39, 45.25], [-4.66, 4.35, 45.13], [-4.59, 0.77, 45.13], [-4.63, -1.11, 43.33], [-2.16, 6.21, 43.36], [-7.09, -1.07, 43.32], [-4.63, 2.57, 43.25], [-4.65, 0.7, 41.53], [-4.6, 4.44, 41.51], [-7.11, 0.69, 41.59]], "largest_force_eV_per_A": 0.053}, "run_times": ["structure search with the learned potential PET-MAD and D3 (246 atoms): 251 s on 16 vCPUs (Intel Xeon).", "r²SCAN+rVV10 potentials and edges of a bulk crystal in our DFT code, 2 runs (9 to 20 atoms): 6 to 9 s each on 16 vCPUs (AMD EPYC).", "HSE06 band edges of a bulk crystal in our DFT code (9 atoms): 17 s on 16 vCPUs (AMD EPYC).", "HSE06 band edges of a bulk crystal in our DFT code (20 atoms): 10 s on 60 vCPUs (AMD EPYC).", "r²SCAN+rVV10 relaxation of a slab in our DFT code, 3 runs (120 to 246 atoms): 82 to 1,305 s each on 16 vCPUs (AMD EPYC, Intel Xeon).", "r²SCAN+rVV10 single point of a slab in our DFT code (246 atoms): 661 s on 60 vCPUs (Intel Xeon).", "r²SCAN+rVV10 single point of a slab in our DFT code, 2 runs (120 to 126 atoms): 176 to 379 s each on 16 vCPUs (Intel Xeon)."]}